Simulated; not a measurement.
{"formula": "Ca8In2Ge", "space_group": "C2/m", "property": "plasma frequency and Fermi velocity", "method": {"name": "r²SCAN", "program": "The DFT code and BoltzTraP2 26.3.1", "known_error": "In our tests on 28 metals, its plasma frequencies missed the measured ones by 13% in the median and were mostly too high, most of all in the magnets Fe and FeSn, at 1.7 and 2.6 times the measured."}, "notes": ["BoltzTraP2 interpolated the bands from 3740 irreducible k-points. The sums over the Fermi surface are at 300 K, without spin–orbit coupling. The plasma frequency is Drude's, unscreened. All electrons are taken to have one mean free path λ, which isn't calculated. Correlations that make electrons heavier are left out.", "These are the figures of the magnetic order that is given, and can change much with that order."], "caution": "The crystal's structure or ground state is in some doubt; see the notes after the results.", "structure": {"cell": {"a": 18.906, "b": 5.411, "c": 7.38, "beta": 110.15}, "sites": [["Ca", "4i", 0.0957, 0, 0.4287], ["Ca", "4i", 0.1574, 0, 0.9522], ["Ca", "4i", 0.2919, 0, 0.7028], ["Ca", "4i", 0.4786, 0, 0.2125], ["In", "4i", 0.323, 0, 0.3035], ["Ge", "2a", 0, 0, 0]], "relaxed_in": "r²SCAN", "starting_structure": "a guess, made by putting other elements into a known structure and scaling its cell"}, "values": {"plasma_frequency_eV": 1.88, "rms_fermi_velocity_1e5_m_per_s": 3.38, "resistivity_times_mean_free_path_1e-16_ohm_m2": 50.0, "lowest_plasma_frequency_eV": 1.71, "highest_plasma_frequency_eV": 1.99, "resistivity_times_mean_free_path_along_best_axis_1e-16_ohm_m2": 44.3, "resistivity_times_mean_free_path_along_worst_axis_1e-16_ohm_m2": 58.6, "spin_polarisation_of_current_percent": 65}, "ground_state": {"method": "r²SCAN", "program": "dft", "energy_above_hull_meV_per_atom": 39, "magnetic_order": "ferromagnetic", "kind_of_order_is_decided_in_this_method": false}, "notes_on_the_results": {"notes": ["The plasma frequency is 1.99 eV along b, 1.93 at 29° from the normal to the ab plane and 1.71 at 11° from [10−1], with a root mean square of 1.88.", "The resistivity times λ is 44.3 × 10⁻¹⁶ Ω m² along b, 49.3 at 19° from the normal to the ab plane and 58.6 at 19° from a, with a harmonic mean of 50.0.", "The mean plasma frequency is 1.71 eV for the majority spin and 0.78 eV for the minority spin, which add in squares. In these sums the two spins have 0.31 and 0.07 states per eV and atom, with root-mean-square velocities of 3.39 and 3.29 × 10⁵ m/s. With one relaxation time, the current's spin polarisation is 65%, in favour of the majority spin.", "The remaining notes are on the crystal's structure and ground state.", "The magnetic order is undecided, since a rougher run with opposed spins, which are slight within the atomic spheres, ended near or below parallel spins and wasn't followed up. DFT often gives a metal weak moments that the real one lacks, so this one's may not be real."]}, "run_times": {"this_property": ["r²SCAN single point with band energies, 11 runs (11 atoms, 243 k-points, spin-polarised): from 62 s (bands at 164 k-points) to 3.1 min (bands at 1,247 k-points) on 16 vCPUs (Intel Xeon), summing to 22 min.", "BoltzTraP2, band interpolation and Boltzmann transport, 4 runs (11 atoms): from 2 s (8 bands, 70 irreducible k-points) to 7 s (9 bands, 1,214 irreducible k-points) on 4 vCPUs (AMD EPYC), summing to 15 s.", "BoltzTraP2, band interpolation and Boltzmann transport (11 atoms, 8 bands, 3,740 irreducible k-points): 37 s on 32 vCPUs (AMD EPYC).", "Together these used 6.3 vCPU-hours."]}}